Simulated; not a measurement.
{"formula": "K3InSi2O7", "space_group": "P6_3/mmc", "property": "Bader charges", "method": {"name": "r²SCAN, with Bader's analysis of the density", "program": "our DFT code", "known_error": "In our tests on over 100 crystals, our DFT code's and VASP's mean charges of an element differed by 0.01 e in the median, and by about 0.3 e at most, in perchlorates, where our DFT code's match a calculation with all the electrons."}, "notes": ["Sites are numbered by element in the order of the structure's list, and are given only where an element's atoms differ by 0.05 e or more.", "A Bader charge is not an oxidation state: in a salt it's usually smaller, and in an alloy it also counts how the atoms share the space.", "Our own script averages the atoms' charges, and gives any maximum of the density on a bond between two like atoms of a non-metal or metalloid to those atoms.", "The remaining notes are on the crystal's structure and ground state.", "The gap in r²SCAN is typically 20 to 30% too narrow, by our tests."], "structure": {"cell": {"a": 5.647, "c": 13.838}, "sites": [["K", "2b", 0, 0, 0.25], ["K", "4f", "1/3", "2/3", 0.5904], ["In", "2a", 0, 0, 0], ["Si", "4f", "1/3", "2/3", 0.1304], ["O", "2c", "1/3", "2/3", 0.25], ["O", "12k", 0.1756, 0.3512, 0.095]], "relaxed_in": "r²SCAN", "starting_structure": "a guess, made by putting other elements into another crystal's structure, and relaxing or resizing it with learned potentials"}, "values": {"mean_charges_e": {"K": 0.85, "In": 2.1, "Si": 3.31, "O": -1.61}, "charges_of_unlike_sites_e": {"O1": -1.72, "O2": -1.59}, "mean_basin_volumes_Å3": {"K": 18.7, "In": 11.2, "Si": 2.8, "O": 16.1}}, "ground_state": {"method": "r²SCAN", "program": "our DFT code", "energy_above_hull_meV_per_atom": 0, "magnetic_order": "none"}, "notes_on_the_results": {"notes": ["The basins leave out 3% of the cell, where the density is under 0.001 electrons per bohr³."]}, "run_times": {"this_property": ["Our DFT code, r²SCAN single point with Bader charges (26 atoms, 147 k-points): 57 s on 4 vCPUs (Intel Xeon)."]}}